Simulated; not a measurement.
{"film": "amorphous In–Ga–Zn oxide (In:Ga:Zn = 1:3:6)", "defect": "one H in an oxygen vacancy", "series": "Single H atoms in oxygen vacancies in amorphous In–Ga–Zn oxide (In:Ga:Zn = 1:3:6), from site to site", "method": "Plane-wave PAW DFT in our DFT code, at the one k-point (¼, ¼, ¼) and at the film's own fixed lattice. r²SCAN found the structures, with the middle of a smooth cutoff at 330 eV in the searches and then at 540 eV. HSE06, DD-PBE0 and HISS are single points at those structures, at 510 eV. DD-PBE0 has 1/ε∞ = 0.288 of exact exchange, by the film's calculated ε∞, and HISS is a double range-separated hybrid. An even number of electrons was relaxed without spin, and then tested for a lower magnetic state in r²SCAN, but in the hybrids only at saddles with a narrow gap. \"HSE06, relaxed\" is no single point, but has each structure converged again in HSE06. At each charge DFT relaxed starting structures about the site, and for a full shell that stayed there a learned potential proposed more. The lowest form at the site was taken, which needn't be the lowest in the cell. Where hops were searched, it then settled, step by step, into any lower minimum that it reaches with its electrons kept, either over less than 0.2 eV or, if that minimum is no hop away, by a way no higher than its lowest hop. Values are for the settled form unless they say otherwise. Only forms with the H on metal were searched, and a hydroxyl beside trapped electrons may lie lower. Further electrons count as the defect's if a metal within 4.2 Å of the H has a good share of them, so their trap may be a new bond beside it. Some starts at −1 moved metals or an O by 1 to 3 Å to make room for one, and how fast such a form arises is unknown. The learned potential followed up only the first round of those starts, and only where that gave a new or lower form. A hop moves an O or H by over 1.5 Å to another site, or changes what an H is bonded to. It keeps any trapped electrons at every minimum and saddle on its way, and in r²SCAN has a barrier back of at least 0.15 eV. Its barrier is r²SCAN's highest saddle over the start, with no zero-point energy or correction for images. Where it has several, those within 0.1 eV of that one were tested too, and some lower ones, as where its prefactor is large. Its rate adds the waiting time over any of them that lengthens the wait by a quarter or more in some method. An untested one may still be the slowest. A rate is along that one way, and counts no time in any minimum but the start. A hop's end may fall further. A single hop may be undone, so these aren't the activation energies of diffusion. Climbing-image nudged elastic bands (NEBs) ran towards the likeliest neighbouring minima. A saddle was sought at each hump, and any that converged was relaxed down both sides, until saddles, or NEBs with no hump, joined the two ends, or a few rounds had run. The lowest hops found are given, with each sort of end in turn. Rates are from harmonic transition-state theory with quantum modes and no thermal expansion, times Skodje and Truhlar's tunnelling factor for a parabolic barrier. A prefactor is one saddle's rate divided by exp(−barrier/kT), so it includes the zero-point energy, which the barrier leaves out. Every method's rate has r²SCAN's prefactor, in which any other mode within 15 cm⁻¹ of zero counts as 15. The modes are the whole cell's, at the lower cutoff. Structures and charges are r²SCAN's. In, Ga and Zn count as bonded to O within 2.65, 2.35 and 2.5 Å, and to H within 2.45, 2.2 and 2.25. A bond to O is broken or made if it passes that by 0.15 Å on both sides. Coordinates are in Å from the O, the vacant site, the H or the middle of two H.", "film's_making": "The film is modelled by 8 cubic, periodic and stoichiometric cells of 154 atoms, with no surface and no hydrogen of their own. A learned potential cooled each from a melt, at 10 K/ps from 1,900 to 700 K, at no pressure. r²SCAN relaxed the cells to zero pressure, though a cube keeps a shear stress of about 1 GPa, and aged them: it put a vacancy (neutral, and +2) or a proton at each O, or a hydride beside each metal atom, relaxed, undid that and relaxed again, and kept any form that was over 0.04 eV lower with no O–O or metal–metal bond. A wider search can still find lower ones. A sputtered or ALD film isn't made so, and its structure may differ.", "known_errors": "At 34 sites r²SCAN's search was repeated with twice the effort and another seed. Of their 50 lowest barriers, 37 stayed within 0.05 eV. The rest moved by a median of 24%, and three several-fold, mostly as the defect began in another form. At the full cutoff and with opposite finite differences, 12 hops' r²SCAN prefactors moved by 0.08 of a decade (root mean square; 20%), but the harmonic approximation itself wasn't tested. Converged again in cells eight times as large, in r²SCAN at the lower cutoff, 61 barriers moved by 0.10 eV (root mean square; 12% of their mean), and most where the defect rearranges the film widely. Nine more had saddles whose filled level lay over r²SCAN's conduction edge or within 0.3 eV of it, and at least four of those ionised. Even with their electrons kept at the defect, the nine fell by 25% on average (17% in HSE06 at those structures), and two by over 75%. At the same structures, 31 r²SCAN barriers differed in VASP by 0.05 eV (root mean square; 6%). Against the RPA at the same structures, 36 barriers of defects with H were on average 12% lower in r²SCAN, and 7 to 8% in HSE06 and DD-PBE0, while HISS's scattered by 12%. For 24 of bare vacancies, the root mean square difference was 5% in HSE06 and DD-PBE0, 10% in r²SCAN and 14% in HISS.", "lab_check": "We found no measured barrier or rate that is known to be this defect's, so these values are unchecked. Models of films' anneals and transistors' drift that were built on like calculations have missed their tests against measurements.", "cell": {"atoms": "In7 Ga21 Zn42 O84", "side_Å": 12.53, "film's_density_g/cm³": 5.44}, "site": "cell 1, site 138 (Ga2Zn2), an O that was chosen at random, apart from its cell's others", "charges": [{"charge": "+1", "start": {"vacant_O_site_in_the_perfect_film": {"its_metals_(and_how_many_O_each_has)": "Ga at 1.89 Å (4 O), Ga at 1.91 Å (4 O), Zn at 2.06 Å (5 O), Zn at 2.11 Å (4 O)", "Bader_charge_e": -1.34, "electron's_potential_energy_over_the_mean_at_O_eV": -0.5}, "hydrogen_is": "H on metal", "hydrogen": [{"nearest_O_Å": 2.645, "its_metals": "Ga at 1.65 Å (3 O), Zn at 1.94 Å (3 O)", "Bader_charge_e": -0.46}]}, "search": "50 relaxations at neighbouring places, 27 NEBs and 39 saddles", "hops": [{"hop": "H moves among the metals", "saddles_on_the_way": 2, "H_moves_Å": [2.82], "film's_change": {"furthest_move": "O by 2.84 Å", "move_over_0.5_Å": "9 O, 1 Ga and 4 Zn", "bonds_broken": "2 Ga–O and 6 Zn–O", "bonds_made": "1 Ga–O and 5 Zn–O"}, "saddle": {"its_unstable_mode_moves_most": "O", "hydrogen": [{"nearest_O_Å": 2.393, "its_metals": "Ga at 1.68 Å (3 O), Zn at 1.86 Å (3 O), Ga at 1.92 Å (3 O)", "Bader_charge_e": -0.49}], "moving_O's_metals": "Ga at 1.84 Å (3 O), Zn at 1.97 Å (4 O), Zn at 2.03 Å (4 O)", "atoms_within_3.5_Å_of_the_moving_O_xyz": "O 0.00 0.00 0.00; Ga -0.66 1.71 0.04; Zn -1.05 -1.65 -0.28; Zn 0.92 -0.77 1.63; H -0.35 1.80 -1.61; Ga 0.95 0.54 -2.24; O 0.43 -2.50 0.85; O 0.56 2.66 0.92; Zn 2.18 1.84 0.38; O 2.58 0.36 1.60; O 2.39 1.25 -1.47; O -2.91 -1.18 0.36; O -2.39 2.19 0.34; O 1.13 -1.14 -2.88; O -1.54 -2.51 -1.88", "imaginary_wavenumber_cm⁻¹": 119}, "end": {"hydrogen_is": "H on metal", "hydrogen": [{"nearest_O_Å": 2.746, "its_metals": "Ga at 1.57 Å (3 O)", "Bader_charge_e": -0.41}]}, "end_over_the_start_eV": {"r²SCAN": -0.43, "HSE06": -0.5, "DD-PBE0": -0.51, "HISS": -0.56, "HSE06, relaxed": -0.5}, "barrier_eV": {"r²SCAN": 0.47, "HSE06": 0.44, "DD-PBE0": 0.45, "HISS": 0.45, "HSE06, relaxed": 0.45}, "barrier's_range_across_methods": {"eV": 0.02, "percent_of_their_mean": 5}, "zero-point_change_eV": 0.02, "rates": {"100 °C": {"prefactor_THz": 0.93, "log10_of_the_rate_per_second": {"r²SCAN": 5.6, "HSE06": 6.0, "DD-PBE0": 5.9, "HISS": 5.9, "HSE06, relaxed": 5.9}, "range_in_decades": 0.3, "H's_rate_over_D's": 0.9}, "250 °C": {"prefactor_THz": 1.1, "log10_of_the_rate_per_second": {"r²SCAN": 7.5, "HSE06": 7.8, "DD-PBE0": 7.7, "HISS": 7.7, "HSE06, relaxed": 7.7}, "range_in_decades": 0.2, "H's_rate_over_D's": 1.0}, "400 °C": {"prefactor_THz": 1.2, "log10_of_the_rate_per_second": {"r²SCAN": 8.6, "HSE06": 8.7, "DD-PBE0": 8.7, "HISS": 8.7, "HSE06, relaxed": 8.7}, "range_in_decades": 0.2, "H's_rate_over_D's": 1.0}}}, {"hop": "from H on metal to a hydroxyl", "saddles_on_the_way": 1, "H_moves_Å": [2.49], "film's_change": {"furthest_move": "Ga by 1.59 Å", "move_over_0.5_Å": "1 Ga, 1 O and 1 Zn", "bonds_broken": "1 Ga–O and 1 Zn–O", "bonds_made": "1 Zn–O"}, "saddle": {"its_unstable_mode_moves_most": "H", "hydrogen": [{"nearest_O_Å": 1.489, "its_metals": "Ga at 1.77 Å (3 O), Zn at 2.17 Å (4 O)", "Bader_charge_e": -0.02}], "atoms_within_3.5_Å_of_the_moving_H_xyz": "H 0.00 0.00 0.00; O -0.59 -1.36 -0.17; Ga 1.36 0.99 -0.54; Zn -0.63 -1.10 1.76; O 1.86 -0.57 -1.41; Zn -1.52 -0.90 -1.87; Zn -0.91 2.28 -1.28; O -2.17 0.92 -1.74; Zn 0.50 -2.86 -0.63; O 0.81 1.93 -2.12; O -0.31 0.50 3.07; Ga -0.28 2.11 2.30; O -2.52 -0.61 1.99; O 1.07 -1.81 2.54; O 2.85 1.80 0.12; Zn 1.05 -0.02 -3.25", "imaginary_wavenumber_cm⁻¹": 1198}, "end": {"hydrogen_is": "a hydroxyl", "hydrogen": [{"nearest_O_Å": 1.038, "next_O_Å": 1.48, "between_those_O_Å": 2.52, "nearest_O's_metals": "Zn at 1.95 Å (4 O), Zn at 2.00 Å (4 O), Zn at 2.09 Å (4 O)", "Bader_charge_e": 0.63}], "trapped_electrons": {"of_the_highest_filled_level": "Ga with 3 O has 14% (and gains 0.63 e), Ga with 3 O has 13% (and gains 0.54 e)", "closest_of_those_metals": "Ga–Ga at 2.71 Å, against 3.47 in the perfect film"}}, "end_over_the_start_eV": {"r²SCAN": -0.53, "HSE06": -0.65, "DD-PBE0": -0.62, "HISS": -0.52, "HSE06, relaxed": -0.65}, "barrier_eV": {"r²SCAN": 1.52, "HSE06": 1.57, "DD-PBE0": 1.62, "HISS": 1.78, "HSE06, relaxed": 1.57}, "barrier's_range_across_methods": {"eV": 0.26, "percent_of_their_mean": 16}, "zero-point_change_eV": -0.06, "rates": {"100 °C": {"prefactor_THz": 670.0, "log10_of_the_rate_per_second": {"r²SCAN": -5.7, "HSE06": -6.4, "DD-PBE0": -7.0, "HISS": -9.2, "HSE06, relaxed": -6.3}, "range_in_decades": 3.5, "H's_rate_over_D's": 3.3}, "250 °C": {"prefactor_THz": 270.0, "log10_of_the_rate_per_second": {"r²SCAN": -0.2, "HSE06": -0.7, "DD-PBE0": -1.2, "HISS": -2.7, "HSE06, relaxed": -0.7}, "range_in_decades": 2.5, "H's_rate_over_D's": 2.1}, "400 °C": {"prefactor_THz": 190.0, "log10_of_the_rate_per_second": {"r²SCAN": 2.9, "HSE06": 2.5, "DD-PBE0": 2.2, "HISS": 1.0, "HSE06, relaxed": 2.6}, "range_in_decades": 1.9, "H's_rate_over_D's": 1.7}}}, {"hop": "H moves among the metals", "saddles_on_the_way": 2, "H_moves_Å": [4.15], "film's_change": {"furthest_move": "Zn by 0.92 Å", "move_over_0.5_Å": "1 Zn, 1 O and 1 Ga", "bonds_broken": "2 Zn–O"}, "saddle": {"its_unstable_mode_moves_most": "O", "hydrogen": [{"nearest_O_Å": 2.72, "its_metals": "Zn at 1.65 Å (2 O), Zn at 1.67 Å (3 O)", "Bader_charge_e": -0.43}], "moving_O's_metals": "Ga at 1.77 Å (3 O), Zn at 1.97 Å (3 O), Zn at 2.07 Å (4 O), Zn at 2.47 Å (4 O)", "atoms_within_3.5_Å_of_the_moving_O_xyz": "O 0.00 0.00 0.00; Ga 0.35 -0.47 1.67; Zn -1.03 1.14 -1.23; Zn -0.77 -1.68 -0.93; Zn 2.24 -0.61 -0.84; O 1.06 -1.96 -1.52; O -1.13 -0.34 -2.50; H -2.50 1.40 -0.48; O 0.91 0.80 2.75; O 0.24 -2.16 2.10; Zn -2.90 0.77 0.99; O 1.18 2.95 -0.64", "imaginary_wavenumber_cm⁻¹": 78}, "end": {"hydrogen_is": "H on metal", "hydrogen": [{"nearest_O_Å": 2.597, "its_metals": "Zn at 1.64 Å (3 O), Zn at 1.91 Å (3 O)", "Bader_charge_e": -0.45}]}, "end_over_the_start_eV": {"r²SCAN": 1.23, "HSE06": 1.26, "DD-PBE0": 1.24, "HISS": 1.21, "HSE06, relaxed": 1.25}, "barrier_eV": {"r²SCAN": 1.76, "HSE06": 1.82, "DD-PBE0": 1.8, "HISS": 1.74, "HSE06, relaxed": 1.82}, "barrier's_range_across_methods": {"eV": 0.08, "percent_of_their_mean": 5}, "zero-point_change_eV": 0.07, "rates": {"100 °C": {"prefactor_THz": 0.19, "log10_of_the_rate_per_second": {"r²SCAN": -12.5, "HSE06": -13.3, "DD-PBE0": -13.1, "HISS": -12.2, "HSE06, relaxed": -13.3}, "range_in_decades": 1.1, "H's_rate_over_D's": 1.0}, "250 °C": {"prefactor_THz": 0.29, "log10_of_the_rate_per_second": {"r²SCAN": -5.5, "HSE06": -6.1, "DD-PBE0": -5.9, "HISS": -5.3, "HSE06, relaxed": -6.1}, "range_in_decades": 0.8, "H's_rate_over_D's": 1.0}, "400 °C": {"prefactor_THz": 0.36, "log10_of_the_rate_per_second": {"r²SCAN": -1.7, "HSE06": -2.1, "DD-PBE0": -1.9, "HISS": -1.5, "HSE06, relaxed": -2.1}, "range_in_decades": 0.6, "H's_rate_over_D's": 1.0}}}]}], "note_on_the_runs": "A run of rough relaxations has up to four, with the time of all and the steps of the longest.", "run_times": ["rough r²SCAN relaxations of a search, in our DFT code, 18 runs (154 atoms): 195 to 384 s each on 8 vCPUs (AMD EPYC, Intel Xeon).", "rough r²SCAN bands, with their saddles and descents, in our DFT code, 27 runs (154 atoms): 86 to 2,230 s each on 8 vCPUs (AMD EPYC, Intel Xeon).", "r²SCAN saddle search and single point, in our DFT code, 3 runs (154 atoms): 458 to 561 s each on 8 vCPUs (Intel Xeon).", "single points in HSE06, DD-PBE0, HISS, with the search for lower states, in our DFT code, 6 runs (154 atoms): 37 to 63 s each on one H100.", "HSE06 saddle search and single point, in our DFT code, 3 runs (154 atoms): 26 to 39 s each on one H100.", "r²SCAN relaxation and single point, in our DFT code, 3 runs (154 atoms): 138 to 490 s each on 8 vCPUs (AMD EPYC, Intel Xeon).", "HSE06 relaxation and single point, in our DFT code, 3 runs (154 atoms): 20 to 25 s each on one H100.", "the whole cell's rough r²SCAN force constants, by finite differences, in our DFT code, 4 runs (154 atoms): 7,931 to 30,601 s each on 4 vCPUs (AMD EPYC, Intel Xeon)."]}